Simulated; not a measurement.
{"formula": "AgPd2(PO4)2", "space_group": "Fddd", "property": "magnetic ground state among collinear orders", "method": {"name": "r²SCAN", "program": "dft", "known_error": "On oxides and halides that come out as metals without a U in our tests, it told rightly whether a magnet has a net moment or is an antiferromagnet in 25 of 44, and gave moments to 32 of 38 that have no magnetic order. Its competing phases and elements may have used one too. Put on one zero, their energies agreed within 0.13 meV per atom in nine of ten, but about one magnetic run in fifty ended in another state."}, "notes": ["The moments are spins alone, and a site's is that within a sphere whose radius is about 0.4 of its atom's shortest bond.", "A label such as O2 counts that element's sites, in the structure's order.", "Without a U, r²SCAN can turn an insulating oxide or halide with moments into a metal.", "r²SCAN can give a metal moments that are too large, or that the real one lacks, and can choose the wrong order."], "caution": "Some of these results are doubtful; see the notes after them.", "structure": {"origin_choice": 2, "cell": {"a": 6.929, "b": 11.041, "c": 16.104}, "sites": [["Ag", "8a", 0.125, 0.125, 0.125], ["Pd", "16d", 0.5, 0.5, 0.5], ["P", "16g", 0.125, 0.125, 0.3321], ["O", "32h", 0.0558, 0.3714, 0.2229], ["O", "32h", 0.1238, 0.0089, 0.3869]], "relaxed_in": "r²SCAN", "starting_structure": "a guess, made by putting other elements into another crystal's structure, and relaxing or resizing it with learned potentials"}, "values": {"magnetic_order": "ferromagnetic", "kind_of_order_is_decided_in_this_method": true, "net_moment_μB_per_formula_unit": 1.0, "magnetisation_T": 0.076, "site_moments_μB": {"Ag": 0.31, "Pd": 0.16, "O2": 0.05}, "spin_polarisation_at_fermi_level_percent": -100, "whole_band_gap_of_the_insulating_spin_eV": 1.28, "list_of_orders": [{"order": "parallel spins", "energy_meV_per_magnetic_atom": 0}, {"order": "parallel spins (0.2 μB on only half of the Pd)", "energy_meV_per_magnetic_atom": 2.5}, {"order": "spins opposed in all of the Ag–Ag pairs at 5.18 Å (0.1 μB on Pd)", "energy_meV_per_magnetic_atom": 4.2}]}, "ground_state": {"method": "r²SCAN", "program": "dft", "energy_above_hull_meV_per_atom": 0}, "notes_on_the_results": {"notes": ["By their coarse meshes of k-points, the list's energies can be several meV off.", "The polarisation is averaged over about 0.1 eV, and is negative since it favours the minority spin.", "This is the lowest state found from 14 collinear starts. The list's distances and energies, per Ag or Pd atom, are from rougher runs with fewer k-points, on the structure relaxed from parallel spins. With the full k-points, and relaxed only where that promised a gain, the best other state lies 4.2 meV per Ag or Pd atom higher. The list leaves out further states, from +4.6 up.", "The ground state's Fermi level lies about 0.3 eV below a gap of about 0.8 eV, with 2 holes between them for every 26 atoms. It is a half-metal, with its gap in the majority spin."]}}